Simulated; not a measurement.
{"formula": "AgNb13O33", "space_group": "C2", "property": "band gap", "method": {"name": "HSE06, without phonons or spin–orbit coupling, but for the values that name the coupling", "program": "dft", "known_error": "In our tests on 25 oxides of early transition metals to which it gave 2 to 4 eV, HSE06 missed the measured gap, mostly an edge of absorption, by 0.4 eV on average, and was usually too wide."}, "notes": ["HSE06's band edges were sought on its k-mesh, at points where the ground state's bands lie at or near their edges, and where its own levels pointed to a narrower gap. So a place that symmetry doesn't fix is usually taken from those bands, and is only rough.", "Coordinates of k are in the reciprocal axes of the conventional cell."], "values": {"band_gap_eV": 3.11, "gap_type": "indirect", "valence_top_at": "near k = (0, 0.23, 0)", "conduction_bottom_at": "Γ", "least_direct_gap_eV": 3.33, "least_direct_gap_at": "zone-boundary point k = (1, 0, 0)", "band_gap_with_spin_orbit_eV": 3.08}, "structure": {"cell": {"a": 22.446, "b": 3.823, "c": 15.457, "beta": 91.89}, "sites": [["Ag", "2a", 0, 0.0021, 0], ["Nb", "2b", 0, 0.4681, 0.5], ["Nb", "4c", 0.0703, 0.5289, 0.7284], ["Nb", "4c", 0.0864, 0.5014, 0.1761], ["Nb", "4c", 0.1359, 0.5024, 0.9678], ["Nb", "4c", 0.1555, 0.5032, 0.405], ["Nb", "4c", 0.2076, 0.002, 0.1253], ["Nb", "4c", 0.2248, 0.502, 0.6374], ["O", "2b", 0, 0.9967, 0.5], ["O", "4c", 0.0114, 0.5024, 0.2098], ["O", "4c", 0.0348, 0.5093, 0.6195], ["O", "4c", 0.067, 0.5019, 0.0438], ["O", "4c", 0.0711, 0.0081, 0.7458], ["O", "4c", 0.0822, 0.501, 0.4515], ["O", "4c", 0.1, 0.5046, 0.865], ["O", "4c", 0.1092, 0.0018, 0.1624], ["O", "4c", 0.1283, 0.5023, 0.2866], ["O", "4c", 0.1521, 0.0022, 0.9965], ["O", "4c", 0.1536, 0.5036, 0.6943], ["O", "4c", 0.1793, 0.0026, 0.3998], ["O", "4c", 0.1811, 0.502, 0.1108], ["O", "4c", 0.1956, 0.5024, 0.5261], ["O", "4c", 0.2224, 0.502, 0.9309], ["O", "4c", 0.2323, 0.0022, 0.2354], ["O", "4c", 0.2492, 0.0023, 0.6377]], "relaxed_in": "r²SCAN", "starting_structure": "a guess, made by putting other elements into another crystal's structure, and relaxing or resizing it with learned potentials"}, "ground_state": {"method": "r²SCAN", "program": "dft", "energy_above_hull_meV_per_atom": 0, "band_gap_eV": 2.04, "magnetic_order": "none"}, "notes_on_the_results": {"notes": ["The gap with spin–orbit coupling is HSE06's, less the 0.03 eV that the coupling takes from the gap in r²SCAN on this structure."]}, "run_times": {"this_property": ["HSE06 single point with band energies (47 atoms, 20 k-points, bands at 5 k-points): 86 s on 32 vCPUs (AMD EPYC).", "r²SCAN+SOC single point with band energies (47 atoms, 20 k-points, with a search for the band edges over many further k-points): 4.9 min on 16 vCPUs (AMD EPYC).", "Together these used 2.1 vCPU-hours.", "Of these, the runs added for a study of the band edges with spin–orbit coupling (methods run: r²SCAN+SOC) used 79 vCPU-minutes.", "A calculation may also rest on runs that weren't added for it."]}}